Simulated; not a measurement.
{"formula": "Hf2Au3", "space_group": "P4/nmm", "property": "Bader charges", "method": {"name": "r²SCAN, with Bader's analysis of an all-electron density by linearised augmented plane waves (LAPW), on the structure that was relaxed by PAW", "program": "The DFT code, after a first analysis in the DFT code", "known_error": "LAPW is used since a first analysis by PAW showed a very flat density between the atoms. There a small change of the density can create, remove or multiply the electrons outside the atoms, and the DFT code warns that even a small error or strain can change an atom's charge by over 1 e. We give no figure for LAPW's own error, and these values are for one functional, one volume and one k-mesh, and for its default basis. A larger basis can still change or remove a faint maximum."}, "notes": ["Sites are numbered by element in the order of the structure's list, and are given only where an element's atoms differ by 0.05 e or more.", "A Bader charge is not an oxidation state: in a salt it's usually smaller, and in an alloy it also counts how the atoms share the space.", "Our own script averages the atoms' charges, and gives any maximum of the density on a bond between two like atoms of a non-metal or metalloid to those atoms.", "Electrons between the atoms, as in an electride, count as an atom's unless the density has a maximum there.", "The values leave out spin–orbit coupling."], "values": {"mean_charges_e": {"Hf": 1.49, "Au": -0.98}, "charges_of_unlike_sites_e": {"Hf1": 1.09, "Hf2": 1.89, "Au1": -0.98, "Au2": -0.92, "Au3": -1.06}, "mean_basin_volumes_Å3": {"Hf": 14.8, "Au": 21.3}, "electrons_outside_the_atoms_per_formula_unit": 0.03}, "structure": {"origin_choice": 2, "cell": {"a": 3.525, "c": 15.067}, "sites": [["Hf", "2c", 0.25, 0.25, 0.0615], ["Hf", "2c", 0.25, 0.25, 0.647], ["Au", "2c", 0.25, 0.25, 0.2588], ["Au", "2c", 0.25, 0.25, 0.4521], ["Au", "2c", 0.25, 0.25, 0.8433]], "relaxed_in": "r²SCAN", "starting_structure": "a guess, made by putting other elements into a structure that a learned potential had relaxed, and scaling its cell"}, "ground_state": {"method": "r²SCAN", "program": "dft", "energy_above_hull_meV_per_atom": 0, "magnetic_order": "none"}, "notes_on_the_results": {"notes": ["The density has maxima away from the nuclei, whose 0.03 electrons per formula unit belong to no atom.", "Those maxima are faint: on the way to a nearby nucleus the density falls by at most 0.18%. The charges of a formula unit's atoms add up to the electrons outside the atoms, and so depend on them too.", "No other run in this record confirms LAPW's figures."]}, "run_times": {"this_property": ["r²SCAN single point with Bader charges (10 atoms, 484 k-points): 47 s on 4 vCPUs (AMD EPYC).", "r²SCAN all-electron LAPW single point with Bader charges (10 atoms, 484 k-points): 4.0 min on 4 vCPUs (Intel Xeon).", "Together these used 19 vCPU-minutes."]}}